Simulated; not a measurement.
{"reaction": "Pt(MeCp)(CH3)3 + NH2 → Pt(MeCp)(CH2)(CH3)2 + NH3", "what": "Abstraction in the gas: NH2 takes H from C.", "abbreviations": {"MeCp": "methylcyclopentadienyl, C6H7"}, "about": "One reaction of two uncharged molecules in the gas. The first is a precursor for atomic layer or chemical vapour deposition, a fragment of one or the product of its earlier exchanges, and the other a co-reactant, etchant, by-product or radical that it may meet. Such reactions run where doses overlap, and are only analogues of those on a surface. The reaction was listed by rule, so the same pair may react faster in another way, and its molecules may never have been made. Each is taken as a monomer, though some, such as BH3 and many of Al's, dimerise. Formulas show which atoms are joined, and no multiple bonds.", "method": {"program": "PySCF 2.15.1, in Gaussian basis sets with density fitting. Elements beyond Kr have scalar-relativistic core potentials, and lighter ones no relativity.", "search": "The learned potential OrbMol-v2 searched each molecule's shapes, conformers and spins. It sought the path from random guesses with the bonds half made, and by drawing the free molecules together, and followed each saddle down on both sides. Isomers of one complex are taken to interconvert freely.", "structures": "The lowest few forms of each molecule and the lowest path's saddles were relaxed in ωB97X-D3(BJ), in def2-TZVP with def2-SVP on C and H. So were that path's intermediates, and the reactants' complex and the deepest one where the potential binds them by over 34 kJ/mol, in one whole spin. That functional also gave the harmonic vibrations (by finite differences), the dipoles, the Mayer bond orders and the Hirshfeld charges, whose free atoms are spherical, spin-restricted Hartree–Fock ones.", "energies": "Single points on those structures in def2-TZVPD, with no counterpoise correction. ωB97M-V is the main method, and each molecule has the spin that is lowest in it. Open shells are unrestricted, and so is a singlet saddle, pair's complex or molecule with a partly filled d shell, where ωB97X-D3(BJ) finds that lower. Those states were tested for stability only in that functional, from which the others start. The d⁰ molecules of Cr, Ru and Os were tested too, unless a doubt says otherwise, but are taken as open shells only where all four functionals prefer that by 8 kJ/mol or more, since exact exchange favours it. Other singlet molecules are restricted and untested. r²SCAN has no exact exchange, and usually puts barriers too low. Spin–orbit coupling is left out, but for the levels of free O, OH and halogen atoms, which are from separate first-order PBE0 runs in our DFT code.", "thermal_terms": "Ideal gases at 1 bar, of rigid rotors with unscaled harmonic vibrations, each in one conformer. The entropy of modes under about 100 cm⁻¹ is damped by Grimme's formula. All the methods share these terms.", "rates": "Transition-state theory from the free reactants over each saddle, with Eckart's tunnelling. That is in series with their meeting, as hard spheres 5 Å across, and with the products' parting, by detailed balance with such a meeting (or for a single product, with its falling apart at kT/h). They're forward rates, in the limit of high pressure, with any complex in a steady state. An error of 10 kJ/mol changes one eightfold at 300 °C. The shared entropies' error can be tenfold too, and isn't in the spread."}, "known_errors": ["Against measurements on small molecules, ωB97M-V missed three of our five marks. Its reaction enthalpies are off by 7 kJ/mol on average (8%) in 27 cases with no transition metal, which passed, and by 20 (24%) in 14 with one, which missed. Its 16 rates of abstraction are off threefold on average, which passed. Its 12 other rates are off twentyfold, and their changes between like cases by 106%, which missed. The worst are its only two of transition metals: Ti(NMe2)4 with NH3 is ten million times too slow, for no known reason, and Fe(CO)4 with H2, which changes spin, 20,000 times too fast. Its 20 activation energies are off by 7 kJ/mol (42%), which missed. In that order CCSD(T), which lacks that Ti case, is off by 6%, 16%, elevenfold, eightfold and 21%. Four more cases have no calculated rate. Nearly all the rates are of silanes and germanes, and none is of Mo, W, Ru, Rh or Ir, nor of an exchange between centres, a silylation, an addition to an oxo or a transfer of O.", "In 47 random cases with a rate, most of them small, a separate search from other random starts gave one over ten times higher in 1 (2%), by 300,000 times, and over ten times lower in 2.", "DFT refines only the potential's lowest saddle for a stage, unless that fails. "], "molecules": {"Pt(MeCp)(CH3)3": {"spin": "singlet", "reacting_bonds": ["C–H 1.10 Å, order 0.96"], "charges_e": ["Pt +0.49", "C -0.22"], "dipole_D": 1.75, "symmetry_number": 1}, "NH2": {"spin": "doublet", "dipole_D": 1.95, "symmetry_number": 2}, "Pt(MeCp)(CH2)(CH3)2": {"spin": "doublet", "charges_e": ["Pt +0.49"], "dipole_D": 1.93, "symmetry_number": 1}, "NH3": {"spin": "singlet", "reacting_bonds": ["N–H 1.01 Å, order 1.00"], "charges_e": ["N -0.33"], "dipole_D": 1.7, "symmetry_number": 3}}, "reaction_enthalpy_at_298_K_kJ_mol": {"ωB97M-V": -29.8, "PW6B95-D3(BJ)": -31.0, "PBE0-D3(BJ)": -32.7, "r²SCAN-D4": -35.4, "range": "5.6 kJ/mol, 17% of their mean size", "signs": "agree"}, "of_which_zero_point_kJ_mol": 3.3, "reaction_entropy_at_298_K_J_mol_K": 2.7, "ωB97M-V_reaction_free_energy_at_1_bar_kJ_mol": {"100 °C": -31.0, "200 °C": -31.6, "300 °C": -32.4, "400 °C": -33.3}, "paths": [{"whole_spin": "doublet", "tries": 224, "path": "The lowest found. A lower one may exist.", "stages": [{"saddle_between": "the reactants' complex and the products' complex, by descents on the potential, whose saddle is like this one", "imaginary_mode_cm-1": "1716i", "enthalpy_over_the_free_reactants_at_298_K_kJ_mol": {"ωB97M-V": 19.7, "PW6B95-D3(BJ)": 10.9, "PBE0-D3(BJ)": 3.0, "r²SCAN-D4": -3.4, "range": "23.1 kJ/mol, 250% of their mean size", "signs": "differ"}, "of_which_zero_point_kJ_mol": -0.4, "entropy_at_298_K_J_mol_K": -151.0, "parting": ["C–H 1.28 Å, order 0.62"], "forming": ["N–H 1.33 Å, order 0.46"], "charge_on_the_first_reactants_atoms_e": 0.08, "spin_on_them": 0.47, "structure_Å": "Pt 0.00 0.00 0.00; C 0.06 1.70 -1.16; H -0.74 2.38 -0.83; H -0.08 1.47 -2.22; H 1.03 2.20 -1.03; C 1.62 -0.60 -1.12; H 2.51 -0.05 -0.77; H 1.78 -1.68 -0.98; H 1.48 -0.40 -2.19; C -1.14 -0.82 -1.45; H -2.29 -0.29 -1.27; H -0.85 -0.61 -2.48; H -1.32 -1.90 -1.29; C -2.44 -1.75 1.56; H -2.93 -1.95 2.53; H -2.14 -2.71 1.12; H -3.17 -1.26 0.90; C -1.25 -0.86 1.76; C -1.27 0.57 1.83; H -2.16 1.19 1.75; C 0.07 1.02 2.07; H 0.39 2.06 2.18; C 0.92 -0.11 2.11; H 2.00 -0.10 2.27; C 0.11 -1.28 1.91; H 0.45 -2.32 1.92; N -3.44 0.36 -1.16; H -3.08 1.29 -1.38; H -3.90 0.07 -2.03"}], "lowest_complexes_found": [{"what": "the reactants' complex", "enthalpy_over_the_free_reactants_at_298_K_kJ_mol": {"ωB97M-V": -11.6, "PW6B95-D3(BJ)": -11.2, "PBE0-D3(BJ)": -11.2, "r²SCAN-D4": -10.3, "range": "1.3 kJ/mol, 12% of their mean size", "signs": "agree"}, "entropy_at_298_K_J_mol_K": -118.9, "parting": ["C–H 1.10 Å, order 0.95"], "forming": ["N–H 2.74 Å, order 0.00"], "charge_on_the_first_reactants_atoms_e": 0.0, "spin_on_them": 0.02}]}], "rates": {"°C": [100, 200, 300, 400], "log10_rate_constant_cm3_per_molecule_and_s": {"ωB97M-V": [-16.3, -15.8, -15.4, -15.1], "PW6B95-D3(BJ)": [-15.2, -14.9, -14.6, -14.4], "PBE0-D3(BJ)": [-14.3, -14.1, -14.0, -13.8], "r²SCAN-D4": [-13.8, -13.7, -13.6, -13.5], "range": [2.5, 2.1, 1.8, 1.6]}, "ωB97M-V_log10_chance_per_collision": [-7.0, -6.6, -6.2, -5.9], "ωB97M-V_limited_at_300_°C_by": "a saddle", "ωB97M-V_tunnelling_factor_at_the_highest_saddle": [6.2, 3.2, 2.2, 1.8]}, "run_times": ["search over shapes, conformers and spins, with the learned potential OrbMol-v2, 2 runs (25 to 26 atoms): 144 to 195 s each on 16 vCPUs (AMD EPYC).", "ωB97X-D3(BJ) relaxations and vibrations, and single points in four functionals, in PySCF, 2 runs (25 to 26 atoms): 2,424 to 4,001 s each on 8 vCPUs (AMD EPYC, Intel Xeon).", "search over shapes, conformers and spins, with the learned potential OrbMol-v2, 2 runs (3 to 4 atoms): 9 to 12 s each on 4 vCPUs (AMD EPYC).", "ωB97X-D3(BJ) relaxations and vibrations, and single points in four functionals, in PySCF, 2 runs (3 to 4 atoms): 12 to 16 s each on 4 vCPUs (AMD EPYC).", "search for a reaction's path, with the learned potential OrbMol-v2, 2 runs (29 atoms): 1,289 to 1,494 s each on 16 vCPUs (AMD EPYC).", "ωB97X-D3(BJ) saddle search and vibrations, and single points in four functionals, in PySCF (29 atoms): 4,636 s on 8 vCPUs (AMD EPYC).", "ωB97X-D3(BJ) relaxation of a complex, its vibrations, and single points in four functionals, in PySCF (29 atoms): 7,302 s on 8 vCPUs (Intel Xeon)."]}